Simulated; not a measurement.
{"material": "Ga", "structure_type": "space group Cmcm", "space_group": "Cmcm (63)", "method": "Plane-wave PAW DFT, on a perfect, fully ordered crystal. r²SCAN, PBEsol and RPBE each relaxed it at 0 K within its space group, and searched its primitive cell for a lower electronic or magnetic state. Each keeps its own lattice. The main method is r²SCAN, whose lattice and moments any further method takes, with no such search. Spin–orbit coupling is left out unless it's named. The values are thermal means at 295 K over the interpolated bands' Fermi surface, of both spins. ρλ is the resistivity times the mean free path if every state has the same path, and at equal specularity and reflection a lower one usually means that walls and grain boundaries cost less. Its mean is that of the mean conductivity. The ballistic conductance is per area of the named plane. Sheets are counted in the double-zone scheme where the space group sticks bands together. These values have no lab check of their own.", "conventional_cell_by_method": {"r²SCAN": {"a_A": 2.74, "b_A": 7.9347, "c_A": 3.3382}, "PBEsol": {"a_A": 2.7407, "b_A": 7.9408, "c_A": 3.3}, "RPBE": {"a_A": 2.846, "b_A": 8.2643, "c_A": 3.3895}}, "primitive_cell_in_r²SCAN": {"vectors_A": [[1.37, -3.9673, 0.0], [1.37, 3.9673, 0.0], [0.0, 0.0, 3.3382]], "fractional_sites": [["Ga", 0.8662, 0.1338, 0.25], ["Ga", 0.1338, 0.8662, 0.75]]}, "doubts": ["Some of these results are doubtful; see the notes after them."], "by_method": {"r²SCAN": {"rho_lambda_1e-16_ohm_m2": {"along a": 8.35, "along b": 8.21, "along c": 5.67, "mean": 7.18}, "ballistic_conductance_1e15_S_m2": {"(001)": 1.22, "(100)": 0.898, "(010)": 0.971, "(110)": 0.915, "(101)": 1.09, "(011)": 1.15, "(111)": 1.07, "mean over all planes": 1.04}, "area_of_both_spins_per_A2": 42.6, "mean_speed_1e5_m_s": 16.7, "states_per_eV_and_atom": 0.309}, "PBEsol": {"rho_lambda_1e-16_ohm_m2": {"along a": 7.64, "along b": 7.73, "along c": 5.53, "mean": 6.8}, "ballistic_conductance_1e15_S_m2": {"(001)": 1.26, "(100)": 0.974, "(010)": 1.02, "(110)": 0.99, "(101)": 1.15, "(011)": 1.2, "(111)": 1.13, "mean over all planes": 1.1}, "area_of_both_spins_per_A2": 45.0, "mean_speed_1e5_m_s": 16.1, "states_per_eV_and_atom": 0.332}, "RPBE": {"rho_lambda_1e-16_ohm_m2": {"along a": 7.81, "along b": 7.69, "along c": 6.06, "mean": 7.09}, "ballistic_conductance_1e15_S_m2": {"(001)": 1.17, "(100)": 0.948, "(010)": 1.01, "(110)": 0.967, "(101)": 1.09, "(011)": 1.13, "(111)": 1.08, "mean over all planes": 1.06}, "area_of_both_spins_per_A2": 43.1, "mean_speed_1e5_m_s": 15.0, "states_per_eV_and_atom": 0.39}, "r²SCAN with spin–orbit coupling": {"rho_lambda_1e-16_ohm_m2": {"along a": 8.39, "along b": 8.16, "along c": 5.65, "mean": 7.16}, "ballistic_conductance_1e15_S_m2": {"(001)": 1.22, "(100)": 0.896, "(010)": 0.975, "(110)": 0.914, "(101)": 1.09, "(011)": 1.16, "(111)": 1.08, "mean over all planes": 1.05}, "area_of_both_spins_per_A2": 42.7, "mean_speed_1e5_m_s": 16.6, "states_per_eV_and_atom": 0.31}, "LAK": {"rho_lambda_1e-16_ohm_m2": {"along a": 8.76, "along b": 8.58, "along c": 5.65, "mean": 7.36}, "ballistic_conductance_1e15_S_m2": {"(001)": 1.21, "(100)": 0.862, "(010)": 0.94, "(110)": 0.878, "(101)": 1.07, "(011)": 1.14, "(111)": 1.05, "mean over all planes": 1.02}, "area_of_both_spins_per_A2": 41.6, "mean_speed_1e5_m_s": 16.8, "states_per_eV_and_atom": 0.3}, "TASK": {"rho_lambda_1e-16_ohm_m2": {"along a": 8.76, "along b": 8.51, "along c": 5.67, "mean": 7.35}, "ballistic_conductance_1e15_S_m2": {"(001)": 1.21, "(100)": 0.862, "(010)": 0.945, "(110)": 0.879, "(101)": 1.07, "(011)": 1.14, "(111)": 1.05, "mean over all planes": 1.02}, "area_of_both_spins_per_A2": 41.6, "mean_speed_1e5_m_s": 17.8, "states_per_eV_and_atom": 0.284}, "HSE06": {"rho_lambda_1e-16_ohm_m2": {"along a": 8.17, "along b": 8.13, "along c": 5.61, "mean": 7.08}, "ballistic_conductance_1e15_S_m2": {"(001)": 1.23, "(100)": 0.918, "(010)": 0.982, "(110)": 0.934, "(101)": 1.11, "(011)": 1.17, "(111)": 1.09, "mean over all planes": 1.06}, "area_of_both_spins_per_A2": 43.2, "mean_speed_1e5_m_s": 18.0, "states_per_eV_and_atom": 0.29}}, "mean_rho_lambda": {"range_across_methods_as_percent_of_their_mean": 7.8, "over_copper's_in_the_same_functional": {"r²SCAN": 1.09, "PBEsol": 1.04, "RPBE": 1.02, "r²SCAN with spin–orbit coupling": 1.09, "LAK": 1.12, "TASK": 1.12, "HSE06": 1.08}}, "sheets_in_r²SCAN_at_0_K_with_at_least_1_percent_of_the_area": [{"copies": 1, "form": "open", "percent_of_the_area": 33.0, "mean_speed_1e5_m_s": 17.5}, {"copies": 2, "form": "open", "percent_of_the_area": 64.0, "mean_speed_1e5_m_s": 16.5}, {"copies": 4, "form": "closed, around electrons", "percent_of_the_area": 2.5, "mean_speed_1e5_m_s": 7.81}], "percent_of_the_projected_states_within_0.1_eV_of_the_Fermi_level_in_r²SCAN": {"Ga s": 26, "Ga p": 72, "Ga d": 2}, "notes_on_the_results": {"doubts": ["In RPBE the program warned that its phonons hadn't converged with their meshes.", "Its lattice has imaginary harmonic phonons at 295 K in PBEsol and RPBE, of up to 1.3i meV. Whether the real crystal keeps this structure wasn't calculated."]}, "run_times": ["r²SCAN relaxation of the crystal, with a search for lower electronic states, in the DFT code (2 atoms): 153 s on 32 vCPUs (Intel Xeon).", "PBEsol relaxation of the crystal, with a search for lower electronic states, in the DFT code (2 atoms): 30 s on 32 vCPUs (AMD EPYC).", "RPBE relaxation of the crystal, with a search for lower electronic states, in the DFT code (2 atoms): 35 s on 32 vCPUs (AMD EPYC).", "r²SCAN Fermi surface, in the DFT code (2 atoms): 19 s on 16 vCPUs (Intel Xeon Platinum 8488C).", "PBEsol Fermi surface, in the DFT code (2 atoms): 10 s on 16 vCPUs (Intel Xeon Platinum 8488C).", "RPBE Fermi surface, in the DFT code (2 atoms): 11 s on 16 vCPUs (Intel Xeon Platinum 8488C).", "r²SCAN with spin–orbit coupling Fermi surface, in the DFT code (2 atoms): 32 s on 16 vCPUs (Intel Xeon Platinum 8488C).", "LAK Fermi surface, in the DFT code (2 atoms): 15 s on 16 vCPUs (Intel Xeon Platinum 8488C).", "TASK Fermi surface, in the DFT code (2 atoms): 19 s on 16 vCPUs (Intel Xeon Platinum 8488C).", "HSE06 Fermi surface, in the DFT code (2 atoms): 25 s on 16 vCPUs (Intel Xeon Platinum 8488C)."]}